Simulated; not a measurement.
{"property": "how strain changes a point defect's energies", "host": "α-quartz", "formula": "SiO2", "defect": "Sn on a site of Si paired with an interstitial H", "symbol": "Sn_Si–H_i", "method": "Plane-wave PAW DFT, in a supercell of 144 sites with one k-point away from Γ, Gaussian smearing of 0.01 eV and no symmetry, at 0 K and without vibrations, dispersion or spin–orbit coupling. Each charge starts from its own lowest site, structure and spin, which a search of many sites, rebonded shapes and random moves had found in r²SCAN and HSE06, without strain and with an older build. HSE06 relaxed the atoms to 0.005 eV/Å without strain, and to 0.01 at each strain of the series. DD-r²SCAN and r²SCAN each moved the atoms again, without strain. Each method has its own lattice and elastic constants, and its cutoff's middle is 510 eV in HSE06, 570 eV in DD-r²SCAN and 570 eV in r²SCAN. DD-r²SCAN is a dielectric-dependent global hybrid on r²SCAN, whose 41.7% of exact exchange is the inverse of r²SCAN's optical permittivity. G₀W₀ gives only the slope of the host's gap, on r²SCAN's orbitals and lattice and among 4×4×2 k-points, and warned that its gap or screening isn't converged. Each relaxed cell was searched for lower electronic states, with an open shell's net spin held. A strained one starts from the unstrained structure and magnetic order, so another form may come lower under strain. Dipoles come from the stress less the perfect supercell's, averaged over the defect's own symmetry. Charged formation energies have Kumagai and Oba's correction, with r²SCAN's static permittivity and its slope in the strain. Their dipoles take the band edge's own slope, in place of the program's estimated offset.", "known_error": "Against measurements, and as a share of their mean size, HSE06 missed the volumes of 12 dopants in Si, Ge, GaAs and diamond by 20% on average, the pressure shifts of 16 levels in Si, Ge, GaAs and InP by 19%, and the traceless dipoles of 6 defects in Si and diamond by 26%, with every clear sign right. Most of those levels' shifts are largely the band's own. No other host was checked, and so no oxide or nitride.", "definitions": "Strain and stress are positive in tension. The conventional cell's a lies along x and its b in the plane of x and y, and tensors are listed as xx, yy, zz, yz, xz and xy. The elastic dipole is minus the formation energy's slope in the strain, with the atoms' chemical potentials fixed. The relaxation volume is that energy's slope in the pressure, where 1 Å³ is 6.24 meV/GPa. It's the crystal's change of volume at a fixed number of sites. An atom's listed neighbours are only its nearest, and may leave out bonds that are over about a tenth longer. A charged defect's values depend on where its electrons go, and have the Fermi level tied to the valence band's top unless they name the conduction band. Where a strain splits either edge, dipoles and slopes take its mean, while the series takes the highest valence state and the lowest conduction one. Under biaxial strain the crystal is a film on the named plane with a free face, and under uniaxial stress a bar along the named direction with free sides, both by linear elasticity. Slopes are for the printed orientation under each equivalent plane or direction. The series takes at each sign the one that lowers the energy most, as if the defect could turn. Each charge is oriented and turned by itself, so the difference of two charges' printed slopes needn't be a level's. The values hold only for the printed form and its copies under the host's symmetry. Any form on an unlike site or along an unlike bond wasn't strained, though it can lie close in energy and have slopes of the other sign.", "notes": ["In this host relaxation volumes, and the slopes that follow from them, can depend on the supercell's size. In r²SCAN a larger supercell changed 5 of 14 tested states' relaxation volumes in this host by 12 to 26%.", "A charged state's volume from the pressure series' energies is rough in this host. A level that involves a strongly relaxed state can depend on the cell. ", "All the methods share a supercell and k-point that needn't have the host's symmetry. Where an unpaired electron has nearly equal orbitals to choose from, that can pick one or turn the dipole.", "In HSE06 even the far atoms around the charge -1 moved by a mean 0.10 Å, so its dipole probably depends on the supercell."], "host_crystal": {"space_group": "P3_221", "a_b_c_Å": {"HSE06": [4.982, 4.982, 5.467], "DD-r²SCAN": [4.904, 4.904, 5.392], "r²SCAN": [4.919, 4.919, 5.416]}, "volume_per_atom_Å3": {"HSE06": 13.06, "DD-r²SCAN": 12.48, "r²SCAN": 12.61}, "bulk_modulus_GPa": {"HSE06": 32, "DD-r²SCAN": 36, "r²SCAN": 38}, "elastic_constants_in_HSE06_GPa": {"C11": 87, "C12": -3, "C13": 7, "C14": 20, "C24": -20, "C33": 94, "C44": 55, "C56": 20, "C66": 45}, "band_gap_eV": {"HSE06": 7.7, "DD-r²SCAN": 10.63, "r²SCAN": 6.61}, "gap_under_pressure_meV_per_GPa": {"HSE06": 105.0, "DD-r²SCAN": 129.0, "r²SCAN": 93.1, "G₀W₀": 77.2}, "dipole_to_add_per_unit_charge_for_the_conduction_band_in_HSE06_eV": [3.5, 3.5, 3.0, 0.0, 0.0, 0.0]}, "states": [{"charge": 1, "net_spin_μB": 0, "structure_in_HSE06": {"point_group_within_0.1_Å": "1", "in_words": "One Sn has 3 O at 1.88 to 1.89 Å and 1 O at 2.08 Å, and lies 0.20 Å from a site of Si, which in the perfect crystal has 4 neighbours at a mean 1.61 Å. One H lies between the sites, with 1 O at 0.98 Å. One O has 1 H at 0.98 Å, 1 Si at 1.72 Å and 1 Sn at 2.08 Å, and lies 0.41 Å from a site of O, which in the perfect crystal has 2 neighbours at a mean 1.61 Å. The host's other largest moves are O by 0.46 Å, O by 0.37 Å, O by 0.32 Å and O by 0.31 Å.", "nearest_atoms_Å": ["Sn 0.86 0.99 -0.84", "O -0.49 0.04 0.42", "H -0.49 -0.94 0.30", "Si -1.93 0.63 1.14", "O 2.44 1.36 0.11", "O 0.81 -0.39 -2.13", "O -0.03 2.58 -1.27", "O -1.83 4.24 -1.96"]}, "Bader_charges_and_volumes_in_HSE06": "Sn +2.60 e and 13.1 Å³; H +0.67 e and 1.7 Å³; O -1.43 e and 15.9 Å³; the perfect host's O -1.68 e and 18.2 Å³; the perfect host's Si +3.35 e and 2.7 Å³", "elastic_dipole_eV": {"HSE06": [4.5, -0.4, 1.6, -0.4, 0.8, -1.8], "DD-r²SCAN": [4.8, -0.2, 2.1, -0.4, 1.2, -2.2], "r²SCAN": [4.9, -0.1, 2.6, -0.1, 1.5, -2.2]}, "relaxation_volume_Å3": {"HSE06": 9.7, "DD-r²SCAN": 10.0, "r²SCAN": 10.2}, "relaxation_volume_with_the_Fermi_level_at_the_conduction_band_Å3": {"HSE06": 26.5, "DD-r²SCAN": 30.7, "r²SCAN": 25.1}, "slopes_of_the_formation_energy": {"meV_per_%_of_biaxial_strain": {"(0 0 1)": {"HSE06": -39, "DD-r²SCAN": -43, "r²SCAN": -42}}, "meV_per_%_of_strain_under_uniaxial_stress": {"[1 0 0]": {"HSE06": -46, "DD-r²SCAN": -49, "r²SCAN": -47}, "[1 1 0]": {"HSE06": 15, "DD-r²SCAN": 23, "r²SCAN": 24}, "[0 1 0]": {"HSE06": -24, "DD-r²SCAN": -30, "r²SCAN": -29}}}}, {"charge": 0, "net_spin_μB": 1, "structure_in_HSE06": {"point_group_within_0.04_Å": "1", "in_words": "One Sn lies between the sites, with 3 O at 1.95 to 2.00 Å. One H lies between the sites, with 1 O at 0.97 Å. A site of Si, which in the perfect crystal has 4 neighbours at a mean 1.61 Å, is empty, with 2 O at 1.68 to 1.78 Å and 2 O at 1.98 to 2.04 Å from its middle. The host's other largest moves are O by 0.69 Å, O by 0.65 Å, O by 0.54 Å and O by 0.46 Å. The largest moments, in μB, are 0.50 on Sn, 0.13 on O, 0.11 on O and 0.11 on O.", "nearest_atoms_Å": ["Sn 0.72 0.82 -0.48", "H -0.98 -1.14 0.47", "O -0.95 -0.31 0.96", "O 0.24 -0.96 -1.26", "O 1.55 0.91 1.28", "O -0.78 2.08 -0.54", "O 3.16 1.07 3.23", "O -2.43 3.82 -1.40"]}, "Bader_charges_and_volumes_in_HSE06": "Sn +2.00 e and 18.8 Å³; H +0.64 e and 2.1 Å³", "elastic_dipole_eV": {"HSE06": [7.7, 6.3, 5.7, -2.0, 2.5, -1.4], "DD-r²SCAN": [9.1, 6.6, 6.7, -2.0, 2.7, -1.2], "r²SCAN": [8.8, 6.4, 6.1, -0.8, 2.8, -1.6]}, "relaxation_volume_Å3": {"HSE06": 33.2, "DD-r²SCAN": 33.5, "r²SCAN": 30.1}, "slopes_of_the_formation_energy": {"meV_per_%_of_biaxial_strain": {"(0 0 1)": {"HSE06": -132, "DD-r²SCAN": -147, "r²SCAN": -137}}, "meV_per_%_of_strain_under_uniaxial_stress": {"[1 0 0]": {"HSE06": -78, "DD-r²SCAN": -85, "r²SCAN": -74}, "[1 1 0]": {"HSE06": -34, "DD-r²SCAN": -30, "r²SCAN": -24}, "[0 1 0]": {"HSE06": -76, "DD-r²SCAN": -73, "r²SCAN": -74}}}}, {"charge": -1, "net_spin_μB": 0, "structure_in_HSE06": {"point_group_within_0.1_Å": "1", "in_words": "One Sn lies between the sites, with 3 O at 2.04 to 2.07 Å. One H has 1 O at 0.98 Å, and lies 0.69 Å from a site of O, which in the perfect crystal has 2 neighbours at a mean 1.61 Å. One O has 1 H at 0.98 Å and 1 Si at 1.58 Å, and lies 0.65 Å from a site of O, which in the perfect crystal has 2 neighbours at a mean 1.61 Å. A site of Si, which in the perfect crystal has 4 neighbours at a mean 1.61 Å, is empty, with 1 H at 1.56 Å, 1 O at 1.68 Å, 1 O at 1.86 Å and 1 O at 2.15 Å from its middle. A site of O, which in the perfect crystal has 2 neighbours at a mean 1.61 Å, is empty, with 1 Si at 1.74 Å from its middle. In all, the count of empty sites is 2, and that of guests and atoms off their own sites 4. The host's other largest moves are O by 0.56 Å, O by 0.54 Å, O by 0.46 Å and O by 0.44 Å.", "nearest_atoms_Å": ["Sn 0.63 0.91 -1.28", "O -1.64 -0.91 0.64", "H -0.74 -0.52 0.66", "O 0.70 0.15 0.65", "Si 2.08 -0.19 1.35", "Si -2.92 -0.15 1.17", "O -0.09 -0.88 -2.01", "O -1.25 1.66 -1.12", "O -3.80 -1.28 1.91", "O 2.65 1.17 -3.54", "O -5.34 -1.28 3.99"]}, "Bader_charges_and_volumes_in_HSE06": "Sn +1.46 e and 21.8 Å³; H +0.67 e and 1.2 Å³; O -1.51 e and 18.5 Å³", "elastic_dipole_eV": {"HSE06": [9.2, 8.4, 10.8, -3.7, -3.7, 1.2], "DD-r²SCAN": [11.2, 9.2, 11.8, -4.6, -3.6, 2.5], "r²SCAN": [11.7, 8.9, 11.8, -4.7, -3.2, 2.7]}, "relaxation_volume_Å3": {"HSE06": 47.1, "DD-r²SCAN": 47.5, "r²SCAN": 44.9}, "relaxation_volume_with_the_Fermi_level_at_the_conduction_band_Å3": {"HSE06": 30.3, "DD-r²SCAN": 26.8, "r²SCAN": 30.0}, "slopes_of_the_formation_energy": {"meV_per_%_of_biaxial_strain": {"(0 0 1)": {"HSE06": -161, "DD-r²SCAN": -185, "r²SCAN": -178}}, "meV_per_%_of_strain_under_uniaxial_stress": {"[1 0 0]": {"HSE06": -95, "DD-r²SCAN": -110, "r²SCAN": -107}, "[1 1 0]": {"HSE06": -91, "DD-r²SCAN": -102, "r²SCAN": -95}, "[0 1 0]": {"HSE06": -45, "DD-r²SCAN": -26, "r²SCAN": -20}}}}], "levels": [{"transition": "(+1/0)", "above_the_valence_band_eV": {"HSE06": 4.13, "DD-r²SCAN": 6.03, "r²SCAN": 3.32}, "growth_of_its_distance_from_the_valence_band_meV_per_GPa": {"HSE06": 147, "DD-r²SCAN": 147, "r²SCAN": 124}, "growth_of_its_distance_from_the_conduction_band_meV_per_GPa": {"HSE06": -42, "DD-r²SCAN": -18, "r²SCAN": -31}}, {"transition": "(0/-1)", "above_the_valence_band_eV": {"HSE06": 4.29, "DD-r²SCAN": 6.24, "r²SCAN": 3.57}, "growth_of_its_distance_from_the_valence_band_meV_per_GPa": {"HSE06": 87, "DD-r²SCAN": 87, "r²SCAN": 92}, "growth_of_its_distance_from_the_conduction_band_meV_per_GPa": {"HSE06": 18, "DD-r²SCAN": 42, "r²SCAN": 1}}], "agreement_of_the_methods": "Each of the defect's volumes and slopes has 3 methods. Of the 21 that aren't close to zero, they agree on every sign, and their range is a median 13% of the largest size. They agree on the order of the charges' volumes.", "series_in_HSE06": {"hydrostatic_pressure": {"volume_change_%": [-1.5, 0.0, 1.5], "pressure_GPa": [0.52, 0.0, -0.45], "band_gap_eV": [7.754, 7.702, 7.649], "charge_+1": {"change_in_formation_energy_meV": [30, 0, -24], "the_same_at_the_conduction_band_meV": [82, 0, -77], "mean_distance_from_Sn_to_its_4_nearest_O_Å": [1.929, 1.93, 1.93], "mean_distance_from_H_to_its_1_nearest_O_Å": [0.986, 0.985, 0.984]}, "charge_0": {"change_in_formation_energy_meV": [100, 0, -97], "mean_distance_from_Sn_to_its_3_nearest_O_Å": [1.968, 1.969, 1.969], "mean_distance_from_H_to_its_1_nearest_O_Å": [0.967, 0.966, 0.966]}, "charge_-1": {"change_in_formation_energy_meV": [143, 0, -141], "mean_distance_from_Sn_to_its_3_nearest_O_Å": [2.056, 2.058, 2.06], "mean_distance_from_H_to_its_1_nearest_O_Å": [0.982, 0.981, 0.98]}, "(+1/0)_above_the_valence_band_eV": [4.205, 4.135, 4.061], "(0/-1)_above_the_valence_band_eV": [4.333, 4.29, 4.247]}, "biaxial_strain_on_(0 0 1)": {"strain_%": [-2.0, -1.0, 0.0, 1.0, 2.0], "stress_GPa": [-1.82, -0.88, 0.0, 0.78, 1.53], "volume_change_per_unit_strain": 1.85, "band_gap_eV": [7.834, 7.768, 7.702, 7.633, 7.55], "rise_of_the_valence_top_beyond_its_mean_slope_meV": [-1, -1, 0, 4, 21], "charge_+1": {"change_in_formation_energy_meV": [75, 38, 0, -35, -57], "the_same_at_the_conduction_band_meV": [207, 104, 0, -105, -209], "mean_distance_from_Sn_to_its_4_nearest_O_Å": [1.928, 1.929, 1.93, 1.931, 1.931], "mean_distance_from_H_to_its_1_nearest_O_Å": [0.989, 0.987, 0.985, 0.983, 0.981]}, "charge_0": {"change_in_formation_energy_meV": [258, 130, 0, -133, -273], "mean_distance_from_Sn_to_its_3_nearest_O_Å": [1.968, 1.968, 1.969, 1.97, 1.973], "mean_distance_from_H_to_its_1_nearest_O_Å": [0.968, 0.967, 0.966, 0.966, 0.966]}, "charge_-1": {"change_in_formation_energy_meV": [331, 163, 0, -161, -335], "mean_distance_from_Sn_to_its_3_nearest_O_Å": [2.052, 2.055, 2.058, 2.061, 2.063], "mean_distance_from_H_to_its_1_nearest_O_Å": [0.985, 0.983, 0.981, 0.979, 0.976]}, "(+1/0)_above_the_valence_band_eV": [4.318, 4.227, 4.135, 4.037, 3.919], "(0/-1)_above_the_valence_band_eV": [4.363, 4.322, 4.29, 4.261, 4.228]}, "uniaxial_stress_along_[1 0 0]_unless_another_is_named": {"strain_%": [-1.0, 0.0, 1.0], "stress_GPa": [-0.8, 0.0, 0.8], "volume_change_per_unit_strain": 0.89, "band_gap_eV": [7.733, 7.702, 7.657], "rise_of_the_valence_top_beyond_its_mean_slope_meV": [0, 0, 13], "charge_+1": {"direction": ["[1 1 0]", null, "[1 0 0]"], "change_in_formation_energy_meV": [-17, 0, -33], "the_same_at_the_conduction_band_meV": [13, 0, -78], "mean_distance_from_Sn_to_its_4_nearest_O_Å": [1.931, 1.93, 1.93], "mean_distance_from_H_to_its_1_nearest_O_Å": [0.985, 0.985, 0.985]}, "charge_0": {"direction": ["[1 1 0]", null, "[1 0 0]"], "change_in_formation_energy_meV": [32, 0, -79], "mean_distance_from_Sn_to_its_3_nearest_O_Å": [1.97, 1.969, 1.968], "mean_distance_from_H_to_its_1_nearest_O_Å": [0.967, 0.966, 0.965]}, "charge_-1": {"direction": ["[0 1 0]", null, "[1 0 0]"], "change_in_formation_energy_meV": [42, 0, -104], "mean_distance_from_Sn_to_its_3_nearest_O_Å": [2.057, 2.058, 2.061], "mean_distance_from_H_to_its_1_nearest_O_Å": [0.981, 0.981, 0.979]}, "(+1/0)_above_the_valence_band_eV": [4.185, 4.135, 4.089], "(0/-1)_above_the_valence_band_eV": [4.3, 4.29, 4.265]}}, "run_times": ["HSE06 relaxation and search for lower states of the perfect supercell, in the DFT code (144 atoms): 24 s on one H200.", "HSE06 relaxation and search for lower states, in the DFT code, 3 runs (145 atoms): 27 to 35 s each on one H100.", "HSE06 relaxations and searches for lower states under strain of the perfect supercell, in the DFT code, 2 runs (144 atoms): 36 to 37 s each on one H100.", "HSE06 relaxations and searches for lower states under strain of the perfect supercell, in the DFT code, 3 runs (144 atoms): 38 to 68 s each on one H200.", "HSE06 relaxations and searches for lower states under strain, in the DFT code, 3 runs (145 atoms): 144 to 162 s each on one H100.", "DD-r²SCAN relaxation and search for lower states of the perfect supercell, in the DFT code (144 atoms): 47 s on one H200.", "DD-r²SCAN relaxation and search for lower states, in the DFT code, 3 runs (145 atoms): 42 to 59 s each on one H100.", "r²SCAN relaxation and search for lower states of the perfect supercell, in the DFT code (144 atoms): 97 s on 8 vCPUs (AMD EPYC).", "r²SCAN relaxation and search for lower states, in the DFT code, 3 runs (145 atoms): 138 to 368 s each on 8 vCPUs (AMD EPYC 9755)."]}